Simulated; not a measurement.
{"property": "how strain changes a point defect's energies", "host": "silicon", "formula": "Si", "defect": "Al on a site of Si paired with Sb on a site of Si", "symbol": "Al_Si–Sb_Si", "method": "Plane-wave PAW DFT, in a supercell of 256 sites with one k-point away from Γ, Gaussian smearing of 0.01 eV and no symmetry, at 0 K and without vibrations, dispersion or spin–orbit coupling. Each charge starts from its own lowest site, structure and spin, which a search of many sites, rebonded shapes and random moves had found in r²SCAN and HSE06, without strain and with an older build. HSE06 relaxed the atoms to 0.005 eV/Å without strain, and to 0.01 at each strain of the series. DD-r²SCAN and r²SCAN each moved the atoms again, without strain. Each method has its own lattice and elastic constants, and its cutoff's middle is 390 eV in HSE06, 450 eV in DD-r²SCAN and 450 eV in r²SCAN. DD-r²SCAN is a dielectric-dependent global hybrid on r²SCAN, whose 8.5% of exact exchange is the inverse of r²SCAN's optical permittivity. G₀W₀ gives only the slope of the host's gap, on r²SCAN's orbitals and lattice and among 6×6×6 k-points, and warned that its gap or screening isn't converged. Each relaxed cell was searched for lower electronic states. A strained one starts from the unstrained structure and magnetic order, so another form may come lower under strain. Dipoles come from the stress less the perfect supercell's, averaged over the defect's own symmetry.", "known_error": "Against measurements, and as a share of their mean size, HSE06 missed the volumes of 12 dopants in Si, Ge, GaAs and diamond by 20% on average, the pressure shifts of 16 levels in Si, Ge, GaAs and InP by 19%, and the traceless dipoles of 6 defects in Si and diamond by 26%, with every clear sign right. Most of those levels' shifts are largely the band's own. No other host was checked, and so no oxide or nitride.", "definitions": "Strain and stress are positive in tension. The conventional cell's a lies along x and its b in the plane of x and y, and tensors are listed as xx, yy, zz, yz, xz and xy. The elastic dipole is minus the formation energy's slope in the strain, with the atoms' chemical potentials fixed. The relaxation volume is that energy's slope in the pressure, where 1 Å³ is 6.24 meV/GPa. It's the crystal's change of volume at a fixed number of sites. An atom's listed neighbours are only its nearest, and may leave out bonds that are over about a tenth longer. Under biaxial strain the crystal is a film on the named plane with a free face, and under uniaxial stress a bar along the named direction with free sides, both by linear elasticity. Slopes are for the printed orientation under each equivalent plane or direction. The series takes at each sign the one that lowers the energy most, as if the defect could turn.", "notes": [], "host_crystal": {"space_group": "Fd-3m", "a_b_c_Å": {"HSE06": [5.439, 5.439, 5.439], "DD-r²SCAN": [5.438, 5.438, 5.438], "r²SCAN": [5.444, 5.444, 5.444]}, "volume_per_atom_Å3": {"HSE06": 20.11, "DD-r²SCAN": 20.1, "r²SCAN": 20.17}, "bulk_modulus_GPa": {"HSE06": 98, "DD-r²SCAN": 99, "r²SCAN": 97}, "elastic_constants_in_HSE06_GPa": {"C11": 169, "C12": 63, "C44": 81}, "band_gap_eV": {"HSE06": 1.14, "DD-r²SCAN": 1.13, "r²SCAN": 0.77}, "gap_under_pressure_meV_per_GPa": {"HSE06": -17.8, "DD-r²SCAN": -17.0, "r²SCAN": -17.7, "G₀W₀": -15.4}}, "states": [{"charge": 0, "net_spin_μB": 0, "structure_in_HSE06": {"point_group_within_0.04_Å": "3m", "in_words": "One Sb has 3 Si at 2.54 Å and 1 Al at 2.61 Å, and lies on a site of Si, which in the perfect crystal has 4 neighbours at a mean 2.35 Å. One Al has 3 Si at 2.40 Å and 1 Sb at 2.61 Å, and lies 0.25 Å from a site of Si, which in the perfect crystal has 4 neighbours at a mean 2.35 Å.", "nearest_atoms_Å": ["Sb 0.75 -0.75 0.75", "Al -0.75 0.75 -0.75", "Si 0.81 2.04 -2.04", "Si -2.04 2.04 0.81", "Si -2.04 -0.81 -2.04", "Si -0.71 -2.22 2.22", "Si 2.22 0.71 2.22", "Si 2.22 -2.22 -0.71"]}, "Bader_charges_and_volumes_in_HSE06": "Sb -0.67 e and 32.5 Å³; Al +1.93 e and 7.7 Å³", "elastic_dipole_eV": {"HSE06": [9.9, 9.9, 9.9, 0.3, -0.3, 0.3], "DD-r²SCAN": [10.1, 10.1, 10.1, 0.3, -0.3, 0.3], "r²SCAN": [9.9, 9.9, 9.9, 0.3, -0.3, 0.3]}, "relaxation_volume_Å3": {"HSE06": 16.2, "DD-r²SCAN": 16.3, "r²SCAN": 16.5}, "slopes_of_the_formation_energy": {"meV_per_%_of_biaxial_strain": {"(0 0 1), (0 1 0), (1 0 0)": {"HSE06": -125, "DD-r²SCAN": -127, "r²SCAN": -126}}, "meV_per_%_of_strain_under_uniaxial_stress": {"[1 1 0], [1 0 -1], [0 1 1]": {"HSE06": -62, "DD-r²SCAN": -63, "r²SCAN": -63}, "[1 -1 0], [1 0 1], [0 1 -1]": {"HSE06": -55, "DD-r²SCAN": -56, "r²SCAN": -56}}}}], "agreement_of_the_methods": "Each of the defect's volumes and slopes has 3 methods. Of the 4 that aren't close to zero, they agree on every sign, and their range is a median 2% of the largest size.", "series_in_HSE06": {"hydrostatic_pressure": {"volume_change_%": [-1.5, 0.0, 1.5], "pressure_GPa": [1.52, 0.0, -1.42], "band_gap_eV": [1.109, 1.136, 1.162], "charge_0": {"change_in_formation_energy_meV": [151, 0, -147], "mean_distance_from_Sb_to_its_3_nearest_Si_Å": [2.529, 2.54, 2.552], "mean_distance_from_Al_to_its_3_nearest_Si_Å": [2.384, 2.396, 2.407]}}, "biaxial_strain_on_(0 0 1)_unless_another_is_named": {"strain_%": [-2.0, -1.0, 0.0, 1.0, 2.0], "stress_GPa": [-3.92, -1.9, 0.0, 1.8, 3.49], "volume_change_per_unit_strain": 1.26, "band_gap_eV": [0.89, 1.015, 1.136, 0.965, 0.799], "charge_0": {"change_in_formation_energy_meV": [248, 124, 0, -125, -251], "mean_distance_from_Sb_to_its_3_nearest_Si_Å": [2.522, 2.531, 2.54, 2.55, 2.559], "mean_distance_from_Al_to_its_3_nearest_Si_Å": [2.377, 2.386, 2.396, 2.405, 2.415]}}, "uniaxial_stress_along_[1 1 0]_unless_another_is_named": {"strain_%": [-1.0, 0.0, 1.0], "stress_GPa": [-1.76, 0.0, 1.7], "volume_change_per_unit_strain": 0.59, "band_gap_eV": [1.027, 1.136, 1.048], "charge_0": {"direction": ["[1 -1 0]", null, "[1 1 0]"], "change_in_formation_energy_meV": [54, 0, -62], "mean_distance_from_Sb_to_its_3_nearest_Si_Å": [2.537, 2.54, 2.546], "mean_distance_from_Al_to_its_3_nearest_Si_Å": [2.393, 2.396, 2.402]}}}, "run_times": ["HSE06 relaxation and search for lower states of the perfect supercell, in the DFT code (256 atoms): 30 s on one H200.", "HSE06 relaxation and search for lower states, in the DFT code (256 atoms): 38 s on one H100.", "HSE06 relaxations and searches for lower states under strain of the perfect supercell, in the DFT code, 2 runs (256 atoms): 59 to 105 s each on one H100.", "HSE06 relaxations and searches for lower states under strain of the perfect supercell, in the DFT code, 2 runs (256 atoms): 61 to 65 s each on one H200.", "HSE06 relaxations and searches for lower states under strain, in the DFT code (256 atoms): 243 s on one H100.", "DD-r²SCAN relaxation and search for lower states of the perfect supercell, in the DFT code (256 atoms): 47 s on one H200.", "DD-r²SCAN relaxation and search for lower states, in the DFT code (256 atoms): 51 s on one H100.", "r²SCAN relaxation and search for lower states of the perfect supercell, in the DFT code (256 atoms): 158 s on 16 vCPUs (AMD EPYC).", "r²SCAN relaxation and search for lower states, in the DFT code (256 atoms): 115 s on 16 vCPUs (AMD EPYC)."]}